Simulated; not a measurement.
{"reaction": "Cu(Me-amd) + OH → Cu(CH3NC(CH3)NCH2) + H2O", "what": "Abstraction in the gas: OH takes H from C.", "abbreviations": {"Me-amd": "N,N'-dimethylacetamidinate, C4H9N2"}, "about": "One reaction of two uncharged molecules in the gas. The first is a precursor for atomic layer or chemical vapour deposition, a fragment of one or the product of its earlier exchanges, and the other a co-reactant, etchant, by-product or radical that it may meet. Such reactions run where doses overlap, and are only analogues of those on a surface. The reaction was listed by rule, so the same pair may react faster in another way, and its molecules may never have been made. Each is taken as a monomer, though some, such as BH3 and many of Al's, dimerise. Formulas show which atoms are joined, and no multiple bonds.", "method": {"program": "PySCF 2.15.1, in Gaussian basis sets with density fitting. Elements beyond Kr have scalar-relativistic core potentials, and lighter ones no relativity.", "search": "The learned potential OrbMol-v2 searched each molecule's shapes, conformers and spins. It sought the path from random guesses with the bonds half made, and by drawing the free molecules together, and followed each saddle down on both sides. Isomers of one complex are taken to interconvert freely.", "structures": "The lowest few forms of each molecule and the lowest path's saddles were relaxed in ωB97X-D3(BJ), in def2-TZVP with def2-SVP on C and H. So were that path's intermediates, and the reactants' complex and the deepest one where the potential binds them by over 34 kJ/mol, in one whole spin. That functional also gave the harmonic vibrations (by finite differences), the dipoles, the Mayer bond orders and the Hirshfeld charges, whose free atoms are spherical, spin-restricted Hartree–Fock ones.", "energies": "Single points on those structures in def2-TZVPD, with no counterpoise correction. ωB97M-V is the main method, and each molecule has the spin that is lowest in it. Open shells are unrestricted, and so is a singlet saddle, pair's complex or molecule with a partly filled d shell, where ωB97X-D3(BJ) finds that lower. Those states were tested for stability only in that functional, from which the others start. The d⁰ molecules of Cr, Ru and Os were tested too, unless a doubt says otherwise, but are taken as open shells only where all four functionals prefer that by 8 kJ/mol or more, since exact exchange favours it. Other singlet molecules are restricted and untested. r²SCAN has no exact exchange, and usually puts barriers too low. Spin–orbit coupling is left out, but for the levels of free O, OH and halogen atoms, which are from separate first-order PBE0 runs in our DFT code.", "CCSD(T)": "On restricted Hartree–Fock orbitals with a frozen core, in def2-TZVPP, plus MP2's change on going to def2-QZVPP. It isn't extrapolated to a complete basis. Transition metals' outer s and p shells, and the d shells of Ga to Br and In to I, are correlated in these valence bases with no counterpoise correction, which overbinds their saddles and complexes (by up to 26 kJ/mol, or 39%, in a few tests in MP2).", "thermal_terms": "Ideal gases at 1 bar, of rigid rotors with unscaled harmonic vibrations, each in one conformer. The entropy of modes under about 100 cm⁻¹ is damped by Grimme's formula. All the methods share these terms.", "rates": "Transition-state theory from the free reactants over each saddle, with Eckart's tunnelling. That is in series with their meeting, as hard spheres 5 Å across, and with the products' parting, by detailed balance with such a meeting (or for a single product, with its falling apart at kT/h). They're forward rates, in the limit of high pressure, with any complex in a steady state. An error of 10 kJ/mol changes one eightfold at 300 °C. The shared entropies' error can be tenfold too, and isn't in the spread."}, "known_errors": ["Against measurements on small molecules, ωB97M-V missed three of our five marks. Its reaction enthalpies are off by 7 kJ/mol on average (8%) in 27 cases with no transition metal, which passed, and by 20 (24%) in 14 with one, which missed. Its 16 rates of abstraction are off threefold on average, which passed. Its 12 other rates are off twentyfold, and their changes between like cases by 106%, which missed. The worst are its only two of transition metals: Ti(NMe2)4 with NH3 is ten million times too slow, for no known reason, and Fe(CO)4 with H2, which changes spin, 20,000 times too fast. Its 20 activation energies are off by 7 kJ/mol (42%), which missed. In that order CCSD(T), which lacks that Ti case, is off by 6%, 16%, elevenfold, eightfold and 21%. Four more cases have no calculated rate. Nearly all the rates are of silanes and germanes, and none is of Mo, W, Ru, Rh or Ir, nor of an exchange between centres, a silylation, an addition to an oxo or a transfer of O.", "In 47 random cases with a rate, most of them small, a separate search from other random starts gave one over ten times higher in 1 (2%), by 300,000 times, and over ten times lower in 2.", "DFT refines only the potential's lowest saddle for a stage, unless that fails. "], "molecules": {"Cu(Me-amd)": {"spin": "singlet", "reacting_bonds": ["C–H 1.10 Å, order 0.97"], "charges_e": ["Cu +0.38", "C -0.08"], "dipole_D": 0.59, "symmetry_number": 1}, "OH": {"spin": "doublet", "dipole_D": 1.75, "symmetry_number": 1}, "Cu(CH3NC(CH3)NCH2)": {"spin": "doublet", "charges_e": ["Cu +0.34"], "dipole_D": 2.7, "symmetry_number": 1}, "H2O": {"spin": "singlet", "reacting_bonds": ["O–H 0.96 Å, order 1.00"], "dipole_D": 2.05, "symmetry_number": 2}}, "reaction_enthalpy_at_298_K_kJ_mol": {"ωB97M-V": -154.6, "PW6B95-D3(BJ)": -165.5, "PBE0-D3(BJ)": -166.5, "r²SCAN-D4": -189.1, "CCSD(T)": -162.0, "range": "34.5 kJ/mol, 21% of their mean size", "signs": "agree"}, "of_which_zero_point_kJ_mol": 1.9, "reaction_entropy_at_298_K_J_mol_K": -4.6, "ωB97M-V_reaction_free_energy_at_1_bar_kJ_mol": {"100 °C": -153.2, "200 °C": -153.2, "300 °C": -153.2, "400 °C": -153.3}, "paths": [{"whole_spin": "doublet", "tries": 88, "path": "The lowest found. A lower one may exist.", "stages": [{"no_barrier": "On the potential the free reactants can fall together into the products' complex with no barrier. ωB97X-D3(BJ) single points at 17 places on that approach, from +2 to -142 kJ/mol over those molecules in their lowest spins, show none over 4 kJ/mol, though one between two of them wouldn't show, and that functional and basis tend to bind more than ωB97M-V does."}], "lowest_complexes_found": [{"what": "the reactants' complex", "enthalpy_over_the_free_reactants_at_298_K_kJ_mol": {"ωB97M-V": -279.3, "PW6B95-D3(BJ)": -284.2, "PBE0-D3(BJ)": -290.3, "r²SCAN-D4": -321.6, "range": "42.3 kJ/mol, 14% of their mean size", "signs": "agree"}, "entropy_at_298_K_J_mol_K": -131.3, "parting": ["C–H 1.10 Å, order 0.97"], "forming": ["O–H 4.32 Å, order 0.00"], "other_bonds_between_the_two": ["Cu–O 1.78 Å, order 1.07"], "charge_on_the_first_reactants_atoms_e": 0.36, "spin_on_them": 0.83}]}], "rates": {"no_saddle": "The methods enter only by the reaction's free energy, so their agreement says nothing of the rate's error.", "°C": [100, 200, 300, 400], "log10_rate_constant_cm3_per_molecule_and_s": {"hard spheres": [-9.2, -9.2, -9.2, -9.1]}, "ωB97M-V_log10_chance_per_collision": [0.0, 0.0, 0.0, 0.0], "ωB97M-V_limited_at_300_°C_by": "the reactants' meeting, so this is only a ceiling, and the need to line up can make the real rate far lower"}, "doubts": ["Some of these results are doubtful; see the notes after them."], "notes_on_the_results": {"doubts": ["At 100 °C and 1 bar a complex's free energy in ωB97M-V is 76 kJ/mol under both the free reactants' and the products'. So once collisions have cooled it the pair can be held there, and the products may come far more slowly than this rate, which counts only free reactants."]}, "run_times": ["search over shapes, conformers and spins, with the learned potential OrbMol-v2, 4 runs (2 to 16 atoms): 9 to 63 s each on 4 vCPUs (AMD EPYC, Intel Xeon).", "ωB97X-D3(BJ) relaxations and vibrations, and single points in four functionals, in PySCF, 2 runs (15 to 16 atoms): 1,085 to 1,655 s each on 8 vCPUs (AMD EPYC).", "ωB97X-D3(BJ) relaxations and vibrations, and single points in four functionals, in PySCF, 2 runs (2 to 3 atoms): 7 to 18 s each on 4 vCPUs (AMD EPYC).", "search for a reaction's path, with the learned potential OrbMol-v2 (18 atoms): 623 s on 16 vCPUs (AMD EPYC).", "ωB97X-D3(BJ) single points along a path, in PySCF (18 atoms): 700 s on 8 vCPUs (AMD EPYC).", "ωB97X-D3(BJ) relaxation of a complex, its vibrations, and single points in four functionals, in PySCF (18 atoms): 2,305 s on 8 vCPUs (Intel Xeon).", "CCSD(T) in a triple-zeta basis, and MP2 in that and a quadruple-zeta one, in PySCF, 2 runs (15 to 16 atoms): 3,527 to 16,370 s each on 32 vCPUs (AMD EPYC, Intel Xeon).", "CCSD(T) in a triple-zeta basis, and MP2 in that and a quadruple-zeta one, in PySCF, 2 runs (2 to 3 atoms): 5 s each on 4 vCPUs (AMD EPYC)."]}